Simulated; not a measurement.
{"series": "Thermal ALD from Ni(iPr-dad)2 and Si2H6", "what_changes": "the film or its face", "about": "These values are gathered from the members' own records, and the series may have further members that aren't given here. A pair of members is compared in the methods that have both. The methods disagree on it if two put it in opposite orders, each by more than any stated margin, and it's otherwise too close to tell if one is within that margin. Signs are counted likewise. A percentage is null where the mean size is within the margin. Agreement between methods doesn't show that they're right.", "quantities": [{"quantity": "the lowest temperature at which the precursor by itself goes on depositing its metal, or a carbide, nitride, oxide or phosphide of it, in K", "methods_and_checks": ["Our own mean-field simulations of thermal ALD on one face of the film, every 25 °C from 50 to 650 °C, with rate constants from plane-wave DFT: rev-vdW-DF2's structures and vibrations, and each functional's single points. Doses are 10 Pa of the precursor for 2 s and 100 Pa of each co-reactant for 10 s. optB88-vdW is close kin to rev-vdW-DF2, and RPBE has no dispersion, which can give a molecule a false barrier to landing. The model has only the film's own surface and buries free carbon only where a quantity says so, so it can miss the decomposition that ends a real window. It assumes that by-products never return, so that an uphill cycle can run, that a dose of Si or B limits itself, and that just one layer of a compound film can react in a cycle, and mixes freely. It also assumes that H and a co-reactant's own species don't crowd the precursor's, though in DFT's layers they do. Many windows rest on that, so a note gives rev-vdW-DF2's value with shared crowding where it differs. Each cycle has its own list of steps, whose choice can change a carbon-bearing precursor's growth hundreds of times, and decide whether there is any. A full layer can jam, since a step's products need their whole size in it, which can give a false lack of growth. Growth can be very sensitive to those sizes: making one residue 7% smaller cut one cycle's a hundredfold, and giving fragments that differ only in H their own sizes, in place of one, moved some onsets by over 200 K, in several functionals alike. Growth counts as the film's where it's near its composition, the precursor doesn't go on depositing with its residues, and no one foreign solid stays favoured, with over one atom a nm² of its foreign elements on the face, through all the doses (in unlimited growth, the precursor's) of the last cycle, or of most of the last ones where they swing. One usually is after some dose, so a real film may be impure. Growth doesn't count as self-limited where a longer dose of the precursor, or of a co-reactant with Al or Zn, was found to raise the deposit steeply, to several layers. All four functionals put every checked deposition from a halide, a carbonyl or RuO4 too far uphill, by about half of its enthalpy's mean size, so a lack of growth, or etching, may be false even where they agree. This model missed our pass mark against published processes (70% of each outcome right, and temperatures within 50 K, better than guessing their median and 75% in order). So did an earlier version, whose cases guided its changes. It ran at its own doses, on flat faces, and is fitted to no case, but wasn't built blind to any. Growth counted, self-limited or not, at any temperature that the paper tried, unless one foreign solid stayed favoured. The figures are rev-vdW-DF2's. Its new cases are too few for a pass. Of 6 processes that grew the metal, it grew it in 3, but all of those are just old cases with one more dose. In 6 that grew an oxide or a nitride, it grew no metal, but nothing else either. For 7 precursors, its temperatures of decomposition were a mean 219 K from the published ones (42% of the absolute temperature; +162 K with its sign), or 120 K (23%; +40 K) if their carbon can become graphite, against 85 K for guessing their median. Many of the published ones are only upper bounds, and one is disputed. On the old cases, which are no test of the changes, it grew the metal in 19 of the 24 that did (RPBE in 4, and rev-vdW-DF2 in 2 if every adsorbate crowds every other), and wrongly in 3 of the 11 that didn't. It was off by 78 K (16%; +58 K) in 18 lowest reported temperatures of growth, against 47 K for guessing, and by 267 K (50%; +255 K) in 8 of decomposition, or 126 K (24%; +37 K) with graphite, against 86 K. Temperatures outside 50 to 650 °C count as those ends, and without graphite 9 of the 15 precursors didn't decompose below 650 °C. Most of the processes that grew the metal burn the ligands of Ru, Rh or Ir, and none confirms the model's growth from a chloride, or of a silicide or an aluminide. The model also missed our pass mark on published processes for Co, Cu, Ni, Pt, W and four nitrides, with no silicide or aluminide among them. They were listed beforehand, but the model was then changed after runs on closely related cycles, and a few weren't calculated. In rev-vdW-DF2 it grew the metal in 13 of 15 that did (7 if every adsorbate crowds every other, and 4 in RPBE), though two of those were only a Cu precursor's own decomposition. The count stayed at 13 until more of nitrogen's steps were added, which made it 14, but that came after these results had been seen, so the gain is no test. It grew the metal in just 2 of 12 more that had been set aside as poorer tests. It grew a conducting nitride in 2 of 10 that did, and only from 450 °C. Of 28 that gave an oxide, another nitride or nothing, it wrongly grew the conductor in 11 (4 with that crowding), and nothing in 14. With O₂ or O₃ as the only co-reactant, all 12 processes of Co, Cu, Ni and W really gave oxides, but it gave the metal in 7. It was off by a mean 122 K (23% of the absolute temperature; +89 K with its sign) in 11 lowest reported temperatures of growth, most of all on the nitrides, against 79 K for guessing their median. In 11 temperatures of decomposition, many only bounds and none on Cu or Ni, it was off by 264 K (51%; +264 K), or 135 K (26%; +84 K) with graphite, against 66 K. Those figures count as 650 °C the 2 that didn't grow below that, and the 7 that didn't decompose (1 with graphite)."], "members": [{"member": "NiSi(010)", "note": "With shared crowding, none. Any metal from the precursor by itself grows at this compound face's rates, though it would soon cover the face, so such growth may be false. The precursor's carbon has no sink in the model's main runs, so any that stays shuts the face, and limits the growth by assumption. A lack of deposition by the precursor alone, or a window's upper end, is therefore no sign that it's stable. In the other limit, if its carbon can also become graphite with no barrier, which may be too easy, the precursor alone first goes on depositing at 625 °C in rev-vdW-DF2. Only bare C atoms and chains become graphite, so any other fragments can jam the face, and delay that by over 100 K. Near or below the simulated amounts of N*, DFT's layers rebuild the face or react, so their saturation is unsure, and a real face may go on reacting.", "rev-vdW-DF2": 748.0, "r²SCAN+rVV10": 823.0, "optB88-vdW": 873.0}, {"member": "NiSi(111)", "note": "No temperature can be given in r²SCAN+rVV10 and RPBE. With shared crowding, 673 K. Any metal from the precursor by itself grows at this compound face's rates, though it would soon cover the face, so such growth may be false. The precursor's carbon has no sink in the model's main runs, so any that stays shuts the face, and limits the growth by assumption. A lack of deposition by the precursor alone, or a window's upper end, is therefore no sign that it's stable. In the other limit, if its carbon can also become graphite with no barrier, which may be too easy, the precursor alone first goes on depositing at 375 °C in rev-vdW-DF2. Only bare C atoms and chains become graphite, so any other fragments can jam the face, and delay that by over 100 K.", "rev-vdW-DF2": 873.0, "optB88-vdW": 873.0}, {"member": "NiSi₂(111)", "note": "No temperature can be given in RPBE. With shared crowding, 723 K. Any metal from the precursor by itself grows at this compound face's rates, though it would soon cover the face, so such growth may be false. The precursor's carbon has no sink in the model's main runs, so any that stays shuts the face, and limits the growth by assumption. A lack of deposition by the precursor alone, or a window's upper end, is therefore no sign that it's stable. In the other limit, if its carbon can also become graphite with no barrier, which may be too easy, the precursor alone first goes on depositing at 400 °C in rev-vdW-DF2. Only bare C atoms and chains become graphite, so any other fragments can jam the face, and delay that by over 100 K.", "rev-vdW-DF2": 673.0, "r²SCAN+rVV10": 698.0, "optB88-vdW": 673.0}, {"member": "δ-Ni₂Si(100)", "note": "No temperature can be given in RPBE. With shared crowding, 523 K. Any metal from the precursor by itself grows at this compound face's rates, though it would soon cover the face, so such growth may be false. At 250 to 275 °C in optB88-vdW the deposit rises in step with the precursor's dose, though the precursor alone deposits almost nothing. That run has only the shared steps, and may crowd the precursor's own O, N or Si differently, so either result may be false. The precursor's carbon has no sink in the model's main runs, so any that stays shuts the face, and limits the growth by assumption. A lack of deposition by the precursor alone, or a window's upper end, is therefore no sign that it's stable. In the other limit, if its carbon can also become graphite with no barrier, which may be too easy, the precursor alone first goes on depositing at 225 °C in rev-vdW-DF2. Only bare C atoms and chains become graphite, so any other fragments can jam the face, and delay that by over 100 K.", "rev-vdW-DF2": 498.0, "r²SCAN+rVV10": 548.0}]}, {"quantity": "the lowest temperature at which one dose of the precursor by itself leaves a C atom a nm² in broken ligands, in K", "methods_and_checks": ["Our own mean-field simulations of thermal ALD on one face of the film, every 25 °C from 50 to 650 °C, with rate constants from plane-wave DFT: rev-vdW-DF2's structures and vibrations, and each functional's single points. Doses are 10 Pa of the precursor for 2 s and 100 Pa of each co-reactant for 10 s. optB88-vdW is close kin to rev-vdW-DF2, and RPBE has no dispersion, which can give a molecule a false barrier to landing. The model has only the film's own surface and buries free carbon only where a quantity says so, so it can miss the decomposition that ends a real window. It assumes that by-products never return, so that an uphill cycle can run, that a dose of Si or B limits itself, and that just one layer of a compound film can react in a cycle, and mixes freely. It also assumes that H and a co-reactant's own species don't crowd the precursor's, though in DFT's layers they do. Many windows rest on that, so a note gives rev-vdW-DF2's value with shared crowding where it differs. Each cycle has its own list of steps, whose choice can change a carbon-bearing precursor's growth hundreds of times, and decide whether there is any. A full layer can jam, since a step's products need their whole size in it, which can give a false lack of growth. Growth can be very sensitive to those sizes: making one residue 7% smaller cut one cycle's a hundredfold, and giving fragments that differ only in H their own sizes, in place of one, moved some onsets by over 200 K, in several functionals alike. Growth counts as the film's where it's near its composition, the precursor doesn't go on depositing with its residues, and no one foreign solid stays favoured, with over one atom a nm² of its foreign elements on the face, through all the doses (in unlimited growth, the precursor's) of the last cycle, or of most of the last ones where they swing. One usually is after some dose, so a real film may be impure. Growth doesn't count as self-limited where a longer dose of the precursor, or of a co-reactant with Al or Zn, was found to raise the deposit steeply, to several layers. All four functionals put every checked deposition from a halide, a carbonyl or RuO4 too far uphill, by about half of its enthalpy's mean size, so a lack of growth, or etching, may be false even where they agree. This model missed our pass mark against published processes (70% of each outcome right, and temperatures within 50 K, better than guessing their median and 75% in order). So did an earlier version, whose cases guided its changes. It ran at its own doses, on flat faces, and is fitted to no case, but wasn't built blind to any. Growth counted, self-limited or not, at any temperature that the paper tried, unless one foreign solid stayed favoured. The figures are rev-vdW-DF2's. Its new cases are too few for a pass. Of 6 processes that grew the metal, it grew it in 3, but all of those are just old cases with one more dose. In 6 that grew an oxide or a nitride, it grew no metal, but nothing else either. For 7 precursors, its temperatures of decomposition were a mean 219 K from the published ones (42% of the absolute temperature; +162 K with its sign), or 120 K (23%; +40 K) if their carbon can become graphite, against 85 K for guessing their median. Many of the published ones are only upper bounds, and one is disputed. On the old cases, which are no test of the changes, it grew the metal in 19 of the 24 that did (RPBE in 4, and rev-vdW-DF2 in 2 if every adsorbate crowds every other), and wrongly in 3 of the 11 that didn't. It was off by 78 K (16%; +58 K) in 18 lowest reported temperatures of growth, against 47 K for guessing, and by 267 K (50%; +255 K) in 8 of decomposition, or 126 K (24%; +37 K) with graphite, against 86 K. Temperatures outside 50 to 650 °C count as those ends, and without graphite 9 of the 15 precursors didn't decompose below 650 °C. Most of the processes that grew the metal burn the ligands of Ru, Rh or Ir, and none confirms the model's growth from a chloride, or of a silicide or an aluminide. The model also missed our pass mark on published processes for Co, Cu, Ni, Pt, W and four nitrides, with no silicide or aluminide among them. They were listed beforehand, but the model was then changed after runs on closely related cycles, and a few weren't calculated. In rev-vdW-DF2 it grew the metal in 13 of 15 that did (7 if every adsorbate crowds every other, and 4 in RPBE), though two of those were only a Cu precursor's own decomposition. The count stayed at 13 until more of nitrogen's steps were added, which made it 14, but that came after these results had been seen, so the gain is no test. It grew the metal in just 2 of 12 more that had been set aside as poorer tests. It grew a conducting nitride in 2 of 10 that did, and only from 450 °C. Of 28 that gave an oxide, another nitride or nothing, it wrongly grew the conductor in 11 (4 with that crowding), and nothing in 14. With O₂ or O₃ as the only co-reactant, all 12 processes of Co, Cu, Ni and W really gave oxides, but it gave the metal in 7. It was off by a mean 122 K (23% of the absolute temperature; +89 K with its sign) in 11 lowest reported temperatures of growth, most of all on the nitrides, against 79 K for guessing their median. In 11 temperatures of decomposition, many only bounds and none on Cu or Ni, it was off by 264 K (51%; +264 K), or 135 K (26%; +84 K) with graphite, against 66 K. Those figures count as 650 °C the 2 that didn't grow below that, and the 7 that didn't decompose (1 with graphite)."], "members": [{"member": "NiSi(010)", "note": "Perhaps lower in rev-vdW-DF2, r²SCAN+rVV10, optB88-vdW and RPBE. Any metal from the precursor by itself grows at this compound face's rates, though it would soon cover the face, so such growth may be false. The precursor's carbon has no sink in the model's main runs, so any that stays shuts the face, and limits the growth by assumption. A lack of deposition by the precursor alone, or a window's upper end, is therefore no sign that it's stable. In the other limit, if its carbon can also become graphite with no barrier, which may be too easy, the precursor alone first goes on depositing at 625 °C in rev-vdW-DF2. Only bare C atoms and chains become graphite, so any other fragments can jam the face, and delay that by over 100 K. Near or below the simulated amounts of N*, DFT's layers rebuild the face or react, so their saturation is unsure, and a real face may go on reacting."}, {"member": "NiSi(111)", "note": "None up to 923 K in RPBE. Perhaps lower in rev-vdW-DF2, r²SCAN+rVV10 and optB88-vdW. Any metal from the precursor by itself grows at this compound face's rates, though it would soon cover the face, so such growth may be false. The precursor's carbon has no sink in the model's main runs, so any that stays shuts the face, and limits the growth by assumption. A lack of deposition by the precursor alone, or a window's upper end, is therefore no sign that it's stable. In the other limit, if its carbon can also become graphite with no barrier, which may be too easy, the precursor alone first goes on depositing at 375 °C in rev-vdW-DF2. Only bare C atoms and chains become graphite, so any other fragments can jam the face, and delay that by over 100 K."}, {"member": "NiSi₂(111)", "note": "None up to 923 K in RPBE. With shared crowding, 448 K. Any metal from the precursor by itself grows at this compound face's rates, though it would soon cover the face, so such growth may be false. The precursor's carbon has no sink in the model's main runs, so any that stays shuts the face, and limits the growth by assumption. A lack of deposition by the precursor alone, or a window's upper end, is therefore no sign that it's stable. In the other limit, if its carbon can also become graphite with no barrier, which may be too easy, the precursor alone first goes on depositing at 400 °C in rev-vdW-DF2. Only bare C atoms and chains become graphite, so any other fragments can jam the face, and delay that by over 100 K.", "rev-vdW-DF2": 373.0, "r²SCAN+rVV10": 373.0, "optB88-vdW": 398.0}, {"member": "δ-Ni₂Si(100)", "note": "None up to 923 K in RPBE. Perhaps lower in rev-vdW-DF2. Any metal from the precursor by itself grows at this compound face's rates, though it would soon cover the face, so such growth may be false. At 250 to 275 °C in optB88-vdW the deposit rises in step with the precursor's dose, though the precursor alone deposits almost nothing. That run has only the shared steps, and may crowd the precursor's own O, N or Si differently, so either result may be false. The precursor's carbon has no sink in the model's main runs, so any that stays shuts the face, and limits the growth by assumption. A lack of deposition by the precursor alone, or a window's upper end, is therefore no sign that it's stable. In the other limit, if its carbon can also become graphite with no barrier, which may be too easy, the precursor alone first goes on depositing at 225 °C in rev-vdW-DF2. Only bare C atoms and chains become graphite, so any other fragments can jam the face, and delay that by over 100 K.", "r²SCAN+rVV10": 348.0, "optB88-vdW": 348.0}]}, {"quantity": "the lowest temperature at which the precursor by itself goes on depositing if its carbon can also become graphite with no barrier, in K", "methods_and_checks": ["Our own mean-field simulations of thermal ALD on one face of the film, every 25 °C from 50 to 650 °C, with rate constants from plane-wave DFT: rev-vdW-DF2's structures and vibrations, and each functional's single points. Doses are 10 Pa of the precursor for 2 s and 100 Pa of each co-reactant for 10 s. optB88-vdW is close kin to rev-vdW-DF2, and RPBE has no dispersion, which can give a molecule a false barrier to landing. The model has only the film's own surface and buries free carbon only where a quantity says so, so it can miss the decomposition that ends a real window. It assumes that by-products never return, so that an uphill cycle can run, that a dose of Si or B limits itself, and that just one layer of a compound film can react in a cycle, and mixes freely. It also assumes that H and a co-reactant's own species don't crowd the precursor's, though in DFT's layers they do. Many windows rest on that, so a note gives rev-vdW-DF2's value with shared crowding where it differs. Each cycle has its own list of steps, whose choice can change a carbon-bearing precursor's growth hundreds of times, and decide whether there is any. A full layer can jam, since a step's products need their whole size in it, which can give a false lack of growth. Growth can be very sensitive to those sizes: making one residue 7% smaller cut one cycle's a hundredfold, and giving fragments that differ only in H their own sizes, in place of one, moved some onsets by over 200 K, in several functionals alike. Growth counts as the film's where it's near its composition, the precursor doesn't go on depositing with its residues, and no one foreign solid stays favoured, with over one atom a nm² of its foreign elements on the face, through all the doses (in unlimited growth, the precursor's) of the last cycle, or of most of the last ones where they swing. One usually is after some dose, so a real film may be impure. Growth doesn't count as self-limited where a longer dose of the precursor, or of a co-reactant with Al or Zn, was found to raise the deposit steeply, to several layers. All four functionals put every checked deposition from a halide, a carbonyl or RuO4 too far uphill, by about half of its enthalpy's mean size, so a lack of growth, or etching, may be false even where they agree. This model missed our pass mark against published processes (70% of each outcome right, and temperatures within 50 K, better than guessing their median and 75% in order). So did an earlier version, whose cases guided its changes. It ran at its own doses, on flat faces, and is fitted to no case, but wasn't built blind to any. Growth counted, self-limited or not, at any temperature that the paper tried, unless one foreign solid stayed favoured. The figures are rev-vdW-DF2's. Its new cases are too few for a pass. Of 6 processes that grew the metal, it grew it in 3, but all of those are just old cases with one more dose. In 6 that grew an oxide or a nitride, it grew no metal, but nothing else either. For 7 precursors, its temperatures of decomposition were a mean 219 K from the published ones (42% of the absolute temperature; +162 K with its sign), or 120 K (23%; +40 K) if their carbon can become graphite, against 85 K for guessing their median. Many of the published ones are only upper bounds, and one is disputed. On the old cases, which are no test of the changes, it grew the metal in 19 of the 24 that did (RPBE in 4, and rev-vdW-DF2 in 2 if every adsorbate crowds every other), and wrongly in 3 of the 11 that didn't. It was off by 78 K (16%; +58 K) in 18 lowest reported temperatures of growth, against 47 K for guessing, and by 267 K (50%; +255 K) in 8 of decomposition, or 126 K (24%; +37 K) with graphite, against 86 K. Temperatures outside 50 to 650 °C count as those ends, and without graphite 9 of the 15 precursors didn't decompose below 650 °C. Most of the processes that grew the metal burn the ligands of Ru, Rh or Ir, and none confirms the model's growth from a chloride, or of a silicide or an aluminide. The model also missed our pass mark on published processes for Co, Cu, Ni, Pt, W and four nitrides, with no silicide or aluminide among them. They were listed beforehand, but the model was then changed after runs on closely related cycles, and a few weren't calculated. In rev-vdW-DF2 it grew the metal in 13 of 15 that did (7 if every adsorbate crowds every other, and 4 in RPBE), though two of those were only a Cu precursor's own decomposition. The count stayed at 13 until more of nitrogen's steps were added, which made it 14, but that came after these results had been seen, so the gain is no test. It grew the metal in just 2 of 12 more that had been set aside as poorer tests. It grew a conducting nitride in 2 of 10 that did, and only from 450 °C. Of 28 that gave an oxide, another nitride or nothing, it wrongly grew the conductor in 11 (4 with that crowding), and nothing in 14. With O₂ or O₃ as the only co-reactant, all 12 processes of Co, Cu, Ni and W really gave oxides, but it gave the metal in 7. It was off by a mean 122 K (23% of the absolute temperature; +89 K with its sign) in 11 lowest reported temperatures of growth, most of all on the nitrides, against 79 K for guessing their median. In 11 temperatures of decomposition, many only bounds and none on Cu or Ni, it was off by 264 K (51%; +264 K), or 135 K (26%; +84 K) with graphite, against 66 K. Those figures count as 650 °C the 2 that didn't grow below that, and the 7 that didn't decompose (1 with graphite)."], "members": [{"member": "NiSi(010)", "note": "No temperature can be given in r²SCAN+rVV10 and optB88-vdW. With shared crowding, none. Any metal from the precursor by itself grows at this compound face's rates, though it would soon cover the face, so such growth may be false. The precursor's carbon has no sink in the model's main runs, so any that stays shuts the face, and limits the growth by assumption. A lack of deposition by the precursor alone, or a window's upper end, is therefore no sign that it's stable. In the other limit, if its carbon can also become graphite with no barrier, which may be too easy, the precursor alone first goes on depositing at 625 °C in rev-vdW-DF2. Only bare C atoms and chains become graphite, so any other fragments can jam the face, and delay that by over 100 K. Near or below the simulated amounts of N*, DFT's layers rebuild the face or react, so their saturation is unsure, and a real face may go on reacting.", "rev-vdW-DF2": 898.0}, {"member": "NiSi(111)", "note": "No temperature can be given in RPBE. With shared crowding, none. Any metal from the precursor by itself grows at this compound face's rates, though it would soon cover the face, so such growth may be false. The precursor's carbon has no sink in the model's main runs, so any that stays shuts the face, and limits the growth by assumption. A lack of deposition by the precursor alone, or a window's upper end, is therefore no sign that it's stable. In the other limit, if its carbon can also become graphite with no barrier, which may be too easy, the precursor alone first goes on depositing at 375 °C in rev-vdW-DF2. Only bare C atoms and chains become graphite, so any other fragments can jam the face, and delay that by over 100 K.", "rev-vdW-DF2": 648.0, "r²SCAN+rVV10": 698.0, "optB88-vdW": 673.0}, {"member": "NiSi₂(111)", "note": "No temperature can be given in RPBE. With shared crowding, none. Any metal from the precursor by itself grows at this compound face's rates, though it would soon cover the face, so such growth may be false. The precursor's carbon has no sink in the model's main runs, so any that stays shuts the face, and limits the growth by assumption. A lack of deposition by the precursor alone, or a window's upper end, is therefore no sign that it's stable. In the other limit, if its carbon can also become graphite with no barrier, which may be too easy, the precursor alone first goes on depositing at 400 °C in rev-vdW-DF2. Only bare C atoms and chains become graphite, so any other fragments can jam the face, and delay that by over 100 K.", "rev-vdW-DF2": 673.0, "r²SCAN+rVV10": 698.0, "optB88-vdW": 648.0}, {"member": "δ-Ni₂Si(100)", "note": "No temperature can be given in RPBE. Any metal from the precursor by itself grows at this compound face's rates, though it would soon cover the face, so such growth may be false. At 250 to 275 °C in optB88-vdW the deposit rises in step with the precursor's dose, though the precursor alone deposits almost nothing. That run has only the shared steps, and may crowd the precursor's own O, N or Si differently, so either result may be false. The precursor's carbon has no sink in the model's main runs, so any that stays shuts the face, and limits the growth by assumption. A lack of deposition by the precursor alone, or a window's upper end, is therefore no sign that it's stable. In the other limit, if its carbon can also become graphite with no barrier, which may be too easy, the precursor alone first goes on depositing at 225 °C in rev-vdW-DF2. Only bare C atoms and chains become graphite, so any other fragments can jam the face, and delay that by over 100 K.", "rev-vdW-DF2": 498.0, "r²SCAN+rVV10": 523.0}]}, {"quantity": "the width of the film's window of self-limited growth up to 400 °C, in K (25 for each temperature in it)", "methods_and_checks": ["Our own mean-field simulations of thermal ALD on one face of the film, every 25 °C from 50 to 650 °C, with rate constants from plane-wave DFT: rev-vdW-DF2's structures and vibrations, and each functional's single points. Doses are 10 Pa of the precursor for 2 s and 100 Pa of each co-reactant for 10 s. optB88-vdW is close kin to rev-vdW-DF2, and RPBE has no dispersion, which can give a molecule a false barrier to landing. The model has only the film's own surface and buries free carbon only where a quantity says so, so it can miss the decomposition that ends a real window. It assumes that by-products never return, so that an uphill cycle can run, that a dose of Si or B limits itself, and that just one layer of a compound film can react in a cycle, and mixes freely. It also assumes that H and a co-reactant's own species don't crowd the precursor's, though in DFT's layers they do. Many windows rest on that, so a note gives rev-vdW-DF2's value with shared crowding where it differs. Each cycle has its own list of steps, whose choice can change a carbon-bearing precursor's growth hundreds of times, and decide whether there is any. A full layer can jam, since a step's products need their whole size in it, which can give a false lack of growth. Growth can be very sensitive to those sizes: making one residue 7% smaller cut one cycle's a hundredfold, and giving fragments that differ only in H their own sizes, in place of one, moved some onsets by over 200 K, in several functionals alike. Growth counts as the film's where it's near its composition, the precursor doesn't go on depositing with its residues, and no one foreign solid stays favoured, with over one atom a nm² of its foreign elements on the face, through all the doses (in unlimited growth, the precursor's) of the last cycle, or of most of the last ones where they swing. One usually is after some dose, so a real film may be impure. Growth doesn't count as self-limited where a longer dose of the precursor, or of a co-reactant with Al or Zn, was found to raise the deposit steeply, to several layers. All four functionals put every checked deposition from a halide, a carbonyl or RuO4 too far uphill, by about half of its enthalpy's mean size, so a lack of growth, or etching, may be false even where they agree. This model missed our pass mark against published processes (70% of each outcome right, and temperatures within 50 K, better than guessing their median and 75% in order). So did an earlier version, whose cases guided its changes. It ran at its own doses, on flat faces, and is fitted to no case, but wasn't built blind to any. Growth counted, self-limited or not, at any temperature that the paper tried, unless one foreign solid stayed favoured. The figures are rev-vdW-DF2's. Its new cases are too few for a pass. Of 6 processes that grew the metal, it grew it in 3, but all of those are just old cases with one more dose. In 6 that grew an oxide or a nitride, it grew no metal, but nothing else either. For 7 precursors, its temperatures of decomposition were a mean 219 K from the published ones (42% of the absolute temperature; +162 K with its sign), or 120 K (23%; +40 K) if their carbon can become graphite, against 85 K for guessing their median. Many of the published ones are only upper bounds, and one is disputed. On the old cases, which are no test of the changes, it grew the metal in 19 of the 24 that did (RPBE in 4, and rev-vdW-DF2 in 2 if every adsorbate crowds every other), and wrongly in 3 of the 11 that didn't. It was off by 78 K (16%; +58 K) in 18 lowest reported temperatures of growth, against 47 K for guessing, and by 267 K (50%; +255 K) in 8 of decomposition, or 126 K (24%; +37 K) with graphite, against 86 K. Temperatures outside 50 to 650 °C count as those ends, and without graphite 9 of the 15 precursors didn't decompose below 650 °C. Most of the processes that grew the metal burn the ligands of Ru, Rh or Ir, and none confirms the model's growth from a chloride, or of a silicide or an aluminide. The model also missed our pass mark on published processes for Co, Cu, Ni, Pt, W and four nitrides, with no silicide or aluminide among them. They were listed beforehand, but the model was then changed after runs on closely related cycles, and a few weren't calculated. In rev-vdW-DF2 it grew the metal in 13 of 15 that did (7 if every adsorbate crowds every other, and 4 in RPBE), though two of those were only a Cu precursor's own decomposition. The count stayed at 13 until more of nitrogen's steps were added, which made it 14, but that came after these results had been seen, so the gain is no test. It grew the metal in just 2 of 12 more that had been set aside as poorer tests. It grew a conducting nitride in 2 of 10 that did, and only from 450 °C. Of 28 that gave an oxide, another nitride or nothing, it wrongly grew the conductor in 11 (4 with that crowding), and nothing in 14. With O₂ or O₃ as the only co-reactant, all 12 processes of Co, Cu, Ni and W really gave oxides, but it gave the metal in 7. It was off by a mean 122 K (23% of the absolute temperature; +89 K with its sign) in 11 lowest reported temperatures of growth, most of all on the nitrides, against 79 K for guessing their median. In 11 temperatures of decomposition, many only bounds and none on Cu or Ni, it was off by 264 K (51%; +264 K), or 135 K (26%; +84 K) with graphite, against 66 K. Those figures count as 650 °C the 2 that didn't grow below that, and the 7 that didn't decompose (1 with graphite)."], "members": [{"member": "NiSi(010)", "note": "Any metal from the precursor by itself grows at this compound face's rates, though it would soon cover the face, so such growth may be false. The precursor's carbon has no sink in the model's main runs, so any that stays shuts the face, and limits the growth by assumption. A lack of deposition by the precursor alone, or a window's upper end, is therefore no sign that it's stable. In the other limit, if its carbon can also become graphite with no barrier, which may be too easy, the precursor alone first goes on depositing at 625 °C in rev-vdW-DF2. Only bare C atoms and chains become graphite, so any other fragments can jam the face, and delay that by over 100 K. Growth counts as self-limited at 225 °C in RPBE, though it's unlimited at a lower temperature. Only thresholds tell the two apart, so it may still rise in step with the dose. Near or below the simulated amounts of N*, DFT's layers rebuild the face or react, so their saturation is unsure, and a real face may go on reacting.", "rev-vdW-DF2": 0.0, "r²SCAN+rVV10": 0.0, "optB88-vdW": 0.0, "RPBE": 0.0}, {"member": "NiSi(111)", "note": "Any metal from the precursor by itself grows at this compound face's rates, though it would soon cover the face, so such growth may be false. The precursor's carbon has no sink in the model's main runs, so any that stays shuts the face, and limits the growth by assumption. A lack of deposition by the precursor alone, or a window's upper end, is therefore no sign that it's stable. In the other limit, if its carbon can also become graphite with no barrier, which may be too easy, the precursor alone first goes on depositing at 375 °C in rev-vdW-DF2. Only bare C atoms and chains become graphite, so any other fragments can jam the face, and delay that by over 100 K. Growth counts as self-limited at 625 to 650 °C in rev-vdW-DF2, though it's unlimited at a lower temperature. Only thresholds tell the two apart, so it may still rise in step with the dose.", "rev-vdW-DF2": 0.0, "r²SCAN+rVV10": 0.0, "optB88-vdW": 0.0, "RPBE": 0.0}, {"member": "NiSi₂(111)", "note": "Any metal from the precursor by itself grows at this compound face's rates, though it would soon cover the face, so such growth may be false. The precursor's carbon has no sink in the model's main runs, so any that stays shuts the face, and limits the growth by assumption. A lack of deposition by the precursor alone, or a window's upper end, is therefore no sign that it's stable. In the other limit, if its carbon can also become graphite with no barrier, which may be too easy, the precursor alone first goes on depositing at 400 °C in rev-vdW-DF2. Only bare C atoms and chains become graphite, so any other fragments can jam the face, and delay that by over 100 K.", "rev-vdW-DF2": 0.0, "r²SCAN+rVV10": 0.0, "optB88-vdW": 0.0, "RPBE": 0.0}, {"member": "δ-Ni₂Si(100)", "note": "Any metal from the precursor by itself grows at this compound face's rates, though it would soon cover the face, so such growth may be false. At 250 to 275 °C in optB88-vdW the deposit rises in step with the precursor's dose, though the precursor alone deposits almost nothing. That run has only the shared steps, and may crowd the precursor's own O, N or Si differently, so either result may be false. The precursor's carbon has no sink in the model's main runs, so any that stays shuts the face, and limits the growth by assumption. A lack of deposition by the precursor alone, or a window's upper end, is therefore no sign that it's stable. In the other limit, if its carbon can also become graphite with no barrier, which may be too easy, the precursor alone first goes on depositing at 225 °C in rev-vdW-DF2. Only bare C atoms and chains become graphite, so any other fragments can jam the face, and delay that by over 100 K. Growth counts as self-limited at 425 to 650 °C in r²SCAN+rVV10; 225 °C in optB88-vdW, though it's unlimited at a lower temperature. Only thresholds tell the two apart, so it may still rise in step with the dose. At 225 to 250 °C in optB88-vdW the cycles don't settle, but swing, and their mean is given. Such swings need the model's uniform layer, and may not be real. Near or below the simulated amounts of Si*, DFT's layers rebuild the face or react, so their saturation is unsure, and a real face may go on reacting.", "rev-vdW-DF2": 0.0, "r²SCAN+rVV10": 0.0, "optB88-vdW": 0.0, "RPBE": 0.0}], "agreement": {"margin": 25.0, "all methods but RPBE": {"on_each_member's_sign": {"agree": 0, "disagree": 0, "too_close_to_tell": 4}, "on_each_pair's_order": {"agree": 0, "disagree": 0, "too_close_to_tell": 6}}, "all methods": {"on_each_member's_sign": {"agree": 0, "disagree": 0, "too_close_to_tell": 4}, "on_each_pair's_order": {"agree": 0, "disagree": 0, "too_close_to_tell": 6}}, "r²SCAN+rVV10 against rev-vdW-DF2": {"on_each_member's_sign": {"agree": 0, "disagree": 0, "too_close_to_tell": 4}, "on_each_pair's_order": {"agree": 0, "disagree": 0, "too_close_to_tell": 6}, "mean_difference": 0.0, "mean_absolute_difference_as_percent_of_the_mean_size": null, "mean_absolute_difference_in_changes_between_members_as_percent_of_their_mean_size": null}, "optB88-vdW against rev-vdW-DF2": {"on_each_member's_sign": {"agree": 0, "disagree": 0, "too_close_to_tell": 4}, "on_each_pair's_order": {"agree": 0, "disagree": 0, "too_close_to_tell": 6}, "mean_difference": 0.0, "mean_absolute_difference_as_percent_of_the_mean_size": null, "mean_absolute_difference_in_changes_between_members_as_percent_of_their_mean_size": null}, "RPBE against rev-vdW-DF2": {"on_each_member's_sign": {"agree": 0, "disagree": 0, "too_close_to_tell": 4}, "on_each_pair's_order": {"agree": 0, "disagree": 0, "too_close_to_tell": 6}, "mean_difference": 0.0, "mean_absolute_difference_as_percent_of_the_mean_size": null, "mean_absolute_difference_in_changes_between_members_as_percent_of_their_mean_size": null}}}]}